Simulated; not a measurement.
{"material": "Pnma CaZrO₃(010) on P4/nmm SrTiN₂(001)", "family": "junctions of semiconductors and insulators", "design": {"substrate": "SrTiN2", "film": "CaZrO3", "fit": 1}, "method": "One abrupt interface between two stoichiometric slabs in vacuum, at 0 K, with the film strained to the substrate. Indices are on the axes of each space group's standard setting. Each crystal was relaxed beforehand in r²SCAN+rVV10 in VASP. The learned potential PET-MAD ranked its faces and endings, and with D3 chose the arrangement, and but for magnetic metals and some other magnets set the film's thinning and inner displacements and each slab's far face, which DFT holds as they are. r²SCAN+rVV10 in our DFT code (PAW, 480 eV, dipole correction) relaxed up to 6 Å on each side of the interface, and the same atoms of each slab alone, for up to three pairs of endings. The values are those of the pair with the highest work of separation less the cost of its two cuts, which is the potential's less what the bare slabs gain in DFT. Band edges are those of the unstrained bulk crystals in HSE06, plus any spin–orbit shift from r²SCAN in VASP, lined up by the atoms' potentials in each slab's middle, and followed to the interface along any field there.", "check_against_measurements": {"summary": "The valence offsets were compared with published measurements on 103 pairs, whatever face was measured, and the conduction offsets on 40, many of them derived from measured gaps. They were 0.91 and 0.93 eV off (root mean square). Half of the valence offsets were within 0.38 eV, but 19 missed by over 1 eV, and the worst by 3.9 eV. Sorted afterwards, those with a face that is said to be made neutral by a partly filled plane, or with a warning of a field, did no better than predicting no change, and those with a gap of over 6 eV were about 1.2 eV off. The work and the dipole are unchecked. About a fifth of the library was added after this comparison: most of its magnets, ordered alloys and semimetals, every crystal of over 24 atoms, and those with Pr, Nd or a noble gas.", "properties": {"valence offset": {"bar": "missed, with a mean error in a change of 0.92 eV, against a bar of 0.35 and 1.76 for predicting no change", "least_change_taken_as_resolved": "0.95 eV"}, "conduction offset": {"bar": "missed, with a mean error in a change of 0.70 eV, against a bar of 0.35 and 1.42 for predicting no change", "least_change_taken_as_resolved": "0.95 eV"}}}, "warnings": ["Nothing tests how far the two crystals would react in time, or whether this interface could be grown. Other faces, endings or oxygen contents can give very different values."], "substrate": {"formula": "SrTiN2", "space_group": "P4/nmm", "lattice_lengths_A": [3.877, 3.877, 7.692], "face": "(001)", "cells_in_the_ending": 1, "outer_planes_before_relaxing": "SrN, Ti at 1.9 Å, N₂ at 2.6 Å", "on_the_relaxed_bare_face": "each element's outermost atom lies at a depth of 0.0 Å for Sr, 0.1 Å for N and 1.9 Å for Ti", "hse06_gap_eV": 1.92, "r2scan_rvv10_gap_without_spin_orbit_coupling_eV": 1.15, "spin_orbit_coupling_included": true, "bare_ionisation_energy_eV": 3.2, "bare_electron_affinity_eV": 1.29}, "film": {"formula": "CaZrO3", "space_group": "Pnma", "lattice_lengths_A": [5.766, 7.999, 5.572], "face": "(010)", "cells_in_the_ending": 1, "outer_planes_before_relaxing": "O₂, Zr₂ at 0.5 Å, O₂ at 0.9 Å, Ca₂O₂ at 2.5 Å", "on_the_relaxed_bare_face": "each element's outermost atom lies at a depth of 0.0 Å for O, 0.5 Å for Zr and 2.3 Å for Ca", "note": "The lattice lengths are the unstrained crystal's, and the bare levels the strained film's.", "hse06_gap_eV": 5.63, "r2scan_rvv10_gap_without_spin_orbit_coupling_eV": 4.57, "spin_orbit_coupling_included": true, "bare_ionisation_energy_eV": 7.09, "bare_electron_affinity_eV": 1.45}, "fit": "1 cell of CaZrO₃(010) on 2 of SrTiN₂(001), with [100] along [110], in 30.1 Å² and 98 atoms; the film is strained by −1.6% and −4.9% in the plane and +2.4% along its normal", "values": {"valence_offset_eV": -1.62, "conduction_offset_eV": 2.1, "work_of_separation_J_per_m2": 2.63, "shortest_distance_across_A": 2.28, "interface_dipole_eV": 2.27, "alignment": "straddling (type I), with the lower conduction edge in SrTiN₂ and the higher valence edge in SrTiN₂"}, "standard_errors": {}, "definitions": {"valence_offset_eV": "The film's valence edge less the substrate's.", "conduction_offset_eV": "The film's conduction edge less the substrate's.", "work_of_separation_J_per_m2": "The energy to part the interface into two relaxed slabs, with the film still strained.", "shortest_distance_across_A": "The shortest distance between an atom of the substrate and one of the film.", "interface_dipole_eV": "How far joining raises the film's levels against the substrate's, from where a common vacuum level puts them."}, "search": ["the learned potential PET-MAD, with D3's dispersion, relaxed 32 placings of 2 pairs of endings, and has a work of separation of 2.71 J/m² for this one", "SrTiN₂ ends, before relaxing and in one cell of its face, in SrN, Ti at 1.9 Å, N₂ at 2.6 Å", "CaZrO₃ ends, before relaxing and in one cell of its face, in O₂, Zr₂ at 0.5 Å, O₂ at 0.9 Å, Ca₂O₂ at 2.5 Å"], "other_endings": ["in the same DFT with CaZrO₃ ending in Ca₂O₂, O₂ at 1.5 Å, Zr₂ at 2.0 Å, O₂ at 2.5 Å, which ranks 0.67 J/m² behind: valence offset −1.80 eV, conduction offset +1.92 eV, dipole +0.43 eV and work of separation 1.95 J/m², with a bare ionisation energy of 5.43 eV for CaZrO₃ and O–Sr nearest across (its joined cell's furthest atom, of Ca, moved 0.19 Å; less sure, for a field in a slab)"], "bonding": "shortest distance across 2.28 Å (Zr–N, the film's atom first); contacts within 1.17 times their covalent radii and 0.7 Å of both atoms' shortest: Zr–N 6.7 per nm² at 2.28 Å, O–Sr 13.3 per nm² at 2.36–2.76 Å", "structure": {"cell_A": [[3.877, 3.877, 0.0], [-3.877, 3.877, 0.0], [0.0, 0.0, 56.0]], "symbols": "Sr N Ti N N Ti N Sr Sr N Ti N N Ti N Sr Sr N Ti N N Ti N Sr Sr N Ti N N Ti N Sr Sr N Ti N N Ti N Sr Sr N Ti N N Ti N Sr Ca Ca O O O O Zr Zr O O Ca Ca O O O O Zr Zr O O Ca Ca O O O O Zr Zr O O Ca Ca O O O O Zr Zr O O Ca Ca O O O O Zr Zr O O", "substrate_atoms": 48, "positions_from_the_learned_potential_A": [[0.01, 1.94, 7.42], [-1.93, 3.88, 7.57], [-1.94, 3.88, 9.39], [3.87, 3.88, 10.05], [1.93, 1.94, 10.05], [-0.0, 1.94, 10.71], [0.0, 1.94, 12.54], [-1.94, 3.88, 12.64], [0.0, 1.94, 15.13], [-1.94, 3.88, 15.24], [-1.94, 3.88, 17.07], [0.0, 0.0, 17.73], [1.94, 1.94, 17.73], [0.0, 1.94, 18.4], [0.0, 1.94, 20.23], [-1.94, 3.88, 20.33], [0.0, 1.94, 22.82], [-1.94, 3.88, 22.93], [-1.93, 3.88, 24.76], [-0.0, 0.0, 25.38], [1.94, 1.94, 25.38], [0.01, 1.93, 26.08], [0.08, 1.89, 27.9], [-1.94, 3.85, 28.06], [0.01, 5.82, 7.42], [1.94, 3.88, 7.57], [1.94, 3.88, 9.39], [-0.0, 3.88, 10.05], [1.93, 5.82, 10.05], [-0.0, 5.82, 10.71], [-0.0, 5.82, 12.54], [1.94, 3.88, 12.64], [-0.0, 5.82, 15.13], [1.94, 3.88, 15.24], [1.94, 3.88, 17.07], [0.0, 3.88, 17.73], [-1.94, 1.94, 17.73], [-0.0, 5.82, 18.4], [-0.0, 5.82, 20.23], [1.94, 3.88, 20.33], [-0.0, 5.82, 22.82], [1.94, 3.88, 22.93], [1.94, 3.88, 24.76], [-0.0, 3.88, 25.46], [-1.94, 1.94, 25.46], [-0.01, 5.83, 26.08], [-0.05, 5.9, 27.9], [1.92, 3.87, 28.06], [-1.61, 3.96, 48.46], [2.02, 4.21, 48.46], [0.15, 5.39, 48.58], [-0.43, 2.1, 48.58], [1.96, 2.58, 46.92], [-3.24, 3.9, 46.92], [0.05, 1.94, 46.56], [-0.0, 5.87, 46.56], [1.96, 5.32, 46.18], [-0.5, 3.91, 46.18], [-2.06, 3.69, 44.51], [1.75, 3.76, 44.51], [-0.21, 6.38, 44.49], [0.56, 1.73, 44.49], [-0.43, 3.91, 42.93], [1.97, 5.39, 42.93], [0.03, 5.85, 42.46], [0.03, 1.97, 42.46], [-3.39, 3.91, 42.0], [1.96, 2.44, 42.0], [-1.77, 4.15, 40.41], [2.2, 4.06, 40.41], [0.27, 5.31, 40.41], [-0.51, 2.23, 40.41], [1.96, 2.43, 38.83], [-3.4, 3.91, 38.84], [0.03, 1.97, 38.36], [0.02, 5.85, 38.36], [1.97, 5.38, 37.9], [-0.44, 3.91, 37.9], [-2.05, 3.67, 36.31], [1.73, 3.76, 36.31], [-0.22, 6.39, 36.32], [0.57, 1.72, 36.32], [-0.43, 3.91, 34.73], [1.97, 5.38, 34.73], [0.01, 5.85, 34.28], [0.04, 1.94, 34.28], [-3.32, 3.9, 33.84], [1.96, 2.5, 33.84], [-1.76, 4.06, 32.18], [2.12, 4.06, 32.18], [0.22, 5.36, 32.24], [-0.45, 2.16, 32.24], [1.96, 2.47, 30.47], [-3.34, 3.89, 30.47], [0.01, 1.99, 30.18], [0.05, 5.82, 30.18], [1.96, 5.22, 30.01], [-0.6, 3.9, 30.01]], "relaxed_positions_A": [[0.01, 1.94, 7.42], [-1.93, 3.88, 7.57], [-1.94, 3.88, 9.39], [3.87, 3.88, 10.05], [1.93, 1.94, 10.05], [-0.0, 1.94, 10.71], [0.0, 1.94, 12.54], [-1.94, 3.88, 12.64], [0.0, 1.94, 15.13], [-1.94, 3.88, 15.24], [-1.94, 3.88, 17.07], [0.0, 0.0, 17.73], [1.94, 1.94, 17.73], [0.0, 1.94, 18.4], [0.0, 1.94, 20.23], [-1.94, 3.88, 20.33], [0.0, 1.94, 22.82], [-1.94, 3.88, 22.93], [-1.94, 3.87, 24.75], [-0.0, -0.0, 25.38], [1.94, 1.94, 25.38], [0.01, 1.93, 26.08], [0.08, 1.89, 27.9], [-1.95, 3.85, 28.07], [0.01, 5.82, 7.42], [1.94, 3.88, 7.57], [1.94, 3.88, 9.39], [-0.0, 3.88, 10.05], [1.93, 5.82, 10.05], [-0.0, 5.82, 10.71], [0.0, 5.82, 12.54], [1.94, 3.88, 12.64], [0.0, 5.82, 15.13], [1.94, 3.88, 15.24], [1.94, 3.88, 17.07], [0.0, 3.88, 17.73], [-1.94, 1.94, 17.73], [0.0, 5.82, 18.4], [0.0, 5.82, 20.23], [1.94, 3.88, 20.33], [0.0, 5.82, 22.82], [1.94, 3.88, 22.93], [1.94, 3.88, 24.75], [0.0, 3.88, 25.44], [-1.94, 1.94, 25.44], [-0.01, 5.83, 26.08], [-0.05, 5.89, 27.9], [1.91, 3.86, 28.07], [-1.62, 3.96, 48.47], [2.02, 4.2, 48.47], [0.15, 5.39, 48.59], [-0.43, 2.1, 48.59], [1.95, 2.58, 46.93], [-3.24, 3.9, 46.93], [0.05, 1.94, 46.57], [-0.0, 5.87, 46.57], [1.96, 5.32, 46.2], [-0.5, 3.91, 46.2], [-2.06, 3.69, 44.52], [1.75, 3.76, 44.52], [-0.21, 6.38, 44.5], [0.56, 1.73, 44.5], [-0.43, 3.91, 42.95], [1.97, 5.39, 42.94], [0.02, 5.85, 42.47], [0.02, 1.97, 42.47], [-3.39, 3.91, 42.01], [1.96, 2.44, 42.01], [-1.78, 4.14, 40.42], [2.19, 4.06, 40.42], [0.27, 5.31, 40.43], [-0.52, 2.23, 40.43], [1.96, 2.43, 38.84], [-3.4, 3.9, 38.85], [0.02, 1.97, 38.37], [0.02, 5.85, 38.37], [1.96, 5.38, 37.92], [-0.44, 3.91, 37.91], [-2.06, 3.67, 36.33], [1.73, 3.76, 36.33], [-0.22, 6.39, 36.33], [0.56, 1.71, 36.33], [-0.43, 3.91, 34.74], [1.97, 5.38, 34.74], [0.01, 5.85, 34.29], [0.04, 1.94, 34.29], [-3.32, 3.9, 33.84], [1.96, 2.5, 33.84], [-1.76, 4.07, 32.19], [2.13, 4.06, 32.19], [0.23, 5.37, 32.24], [-0.44, 2.16, 32.24], [1.96, 2.48, 30.46], [-3.33, 3.9, 30.45], [0.0, 1.99, 30.18], [0.05, 5.82, 30.18], [1.96, 5.22, 30.0], [-0.59, 3.9, 30.0]], "largest_force_eV_per_A": 0.005}, "notes_on_the_results": {"warnings": ["In the slab of CaZrO₃, the elements' potentials have shifted from the bulk's by amounts that differ by 0.36 eV, and their mean places its edges."]}, "run_times": ["structure search with the learned potential PET-MAD and D3 (98 atoms): 191 s on 16 vCPUs (AMD EPYC).", "r²SCAN+rVV10 potentials and edges of a bulk crystal in our DFT code, 2 runs (8 to 20 atoms): 6 to 14 s each on 16 vCPUs (AMD EPYC).", "HSE06 band edges of a bulk crystal in our DFT code (8 atoms): 4 s on 16 vCPUs (AMD EPYC).", "HSE06 band edges of a bulk crystal in our DFT code (20 atoms): 22 s on 60 vCPUs (AMD EPYC).", "r²SCAN+rVV10 relaxation of a slab in our DFT code, 5 runs (48 to 98 atoms): 60 to 355 s each on 16 vCPUs (Intel Xeon).", "r²SCAN+rVV10 single point of a slab in our DFT code, 5 runs (48 to 98 atoms): 28 to 161 s each on 16 vCPUs (Intel Xeon)."]}